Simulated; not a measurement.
{"material": "R-3m AgInO₂(01-12) on P2₁/c La₂SiO₅(010)", "family": "junctions of semiconductors and insulators", "design": {"substrate": "La2SiO5", "film": "AgInO2", "fit": 1}, "method": "One abrupt interface between two stoichiometric slabs in vacuum, at 0 K, with the film strained to the substrate. Indices are on the axes of each space group's standard setting. Each crystal was relaxed beforehand in r²SCAN+rVV10 in VASP. The learned potential PET-MAD ranked its faces and endings, and with D3 chose the arrangement, and but for magnetic metals and some other magnets set the film's thinning and inner displacements and each slab's far face, which DFT holds as they are. r²SCAN+rVV10 in our DFT code (PAW, 480 eV, dipole correction) relaxed up to 6 Å on each side of the interface, and the same atoms of each slab alone, for up to three pairs of endings. The values are those of the pair with the highest work of separation less the cost of its two cuts, which is the potential's less what the bare slabs gain in DFT. Band edges are those of the unstrained bulk crystals in HSE06, plus any spin–orbit shift from r²SCAN in VASP, lined up by the atoms' potentials in each slab's middle, and followed to the interface along any field there.", "check_against_measurements": {"summary": "The valence offsets were compared with published measurements on 103 pairs, whatever face was measured, and the conduction offsets on 40, many of them derived from measured gaps. They were 0.91 and 0.93 eV off (root mean square). Half of the valence offsets were within 0.38 eV, but 19 missed by over 1 eV, and the worst by 3.9 eV. Sorted afterwards, those with a face that is said to be made neutral by a partly filled plane, or with a warning of a field, did no better than predicting no change, and those with a gap of over 6 eV were about 1.2 eV off. The work and the dipole are unchecked. About a fifth of the library was added after this comparison: most of its magnets, ordered alloys and semimetals, every crystal of over 24 atoms, and those with Pr, Nd or a noble gas.", "properties": {"valence offset": {"bar": "missed, with a mean error in a change of 0.92 eV, against a bar of 0.35 and 1.76 for predicting no change", "least_change_taken_as_resolved": "0.95 eV"}, "conduction offset": {"bar": "missed, with a mean error in a change of 0.70 eV, against a bar of 0.35 and 1.42 for predicting no change", "least_change_taken_as_resolved": "0.95 eV"}}}, "known_limit": "Our DFT code often warns that a k-mesh, which is shifted off Γ, lacks the crystal's symmetry. For 107 bulk crystals with that warning, the HSE06 gaps were within 0.1 eV of VASP's. Its effect on the slabs is untested.", "warnings": ["Only those faces of La₂SiO₅ that have small cells were tried, so it may have one of lower energy.", "Nothing tests how far the two crystals would react in time, or whether this interface could be grown. Other faces, endings or oxygen contents can give very different values."], "substrate": {"formula": "La2SiO5", "space_group": "P2_1/c", "lattice_lengths_A": [9.279, 7.502, 7.012], "face": "(010)", "cells_in_the_ending": 1, "outer_planes_before_relaxing": "O, La₂O₂ at 0.8 Å, SiO at 1.3 Å, O at 1.6 Å", "on_the_relaxed_bare_face": "each element's outermost atom lies at a depth of 0.0 Å for O, 0.9 Å for La and 1.2 Å for Si", "hse06_gap_eV": 6.24, "r2scan_rvv10_gap_without_spin_orbit_coupling_eV": 5.07, "spin_orbit_coupling_included": true, "bare_ionisation_energy_eV": 6.88, "bare_electron_affinity_eV": 0.64}, "film": {"formula": "AgInO2", "space_group": "R-3m", "lattice_lengths_A": [3.275, 3.275, 18.912], "face": "(01-12)", "cells_in_the_ending": 1, "outer_planes_before_relaxing": "O, AgIn at 0.6 Å, O at 1.2 Å, O at 2.7 Å", "on_the_relaxed_bare_face": "each element's outermost atom lies at a depth of 0.0 Å for O, 0.7 Å for In and 0.8 Å for Ag", "note": "The lattice lengths are the unstrained crystal's, and the bare levels the strained film's.", "hse06_gap_eV": 1.62, "r2scan_rvv10_gap_without_spin_orbit_coupling_eV": 0.7, "spin_orbit_coupling_included": true, "bare_ionisation_energy_eV": 6.47, "bare_electron_affinity_eV": 4.86}, "fit": "3 cells of AgInO₂(01-12) on 1 of La₂SiO₅(010), with [20-2-1] along [001], in 61.7 Å² and 188 atoms; the film is strained by +0.1% and −4.7% in the plane and +3.0% along its normal", "values": {"valence_offset_eV": 1.44, "conduction_offset_eV": -3.19, "work_of_separation_J_per_m2": 1.25, "shortest_distance_across_A": 2.22, "interface_dipole_eV": 1.03, "alignment": "straddling (type I), with the lower conduction edge in AgInO₂ and the higher valence edge in AgInO₂"}, "standard_errors": {}, "definitions": {"valence_offset_eV": "The film's valence edge less the substrate's.", "conduction_offset_eV": "The film's conduction edge less the substrate's.", "work_of_separation_J_per_m2": "The energy to part the interface into two relaxed slabs, with the film still strained.", "shortest_distance_across_A": "The shortest distance between an atom of the substrate and one of the film.", "interface_dipole_eV": "How far joining raises the film's levels against the substrate's, from where a common vacuum level puts them."}, "search": ["the learned potential PET-MAD, with D3's dispersion, relaxed 32 placings, and has a work of separation of 1.27 J/m² for this one", "La₂SiO₅ ends, before relaxing and in one cell of its face, in O, La₂O₂ at 0.8 Å, SiO at 1.3 Å, O at 1.6 Å", "AgInO₂ ends, before relaxing and in one cell of its face, in O, AgIn at 0.6 Å, O at 1.2 Å, O at 2.7 Å"], "other_endings": [], "bonding": "shortest distance across 2.22 Å (In–O, the film's atom first); contacts within 1.17 times their covalent radii and 0.7 Å of both atoms' shortest: In–O 4.9 per nm² at 2.22–2.35 Å, O–La 4.9 per nm² at 2.53–2.60 Å", "structure": {"cell_A": [[7.012, 0.0, 0.0], [-2.962, 8.794, 0.0], [0.0, 0.0, 57.6]], "symbols": "O La O O La Si O O O O Si La O O La O O La O O La Si O O O O Si La O O La O O La O O La Si O O O O Si La O O La O O La O O La Si O O O O Si La O O La O O La O O La Si O O O O Si La O O La O O Ag In O O Ag In O O Ag In O O Ag In O O Ag In O O Ag In O O Ag In O O Ag In O O Ag In O O Ag In O O Ag In O O Ag In O O Ag In O O Ag In O O Ag In O O Ag In O O Ag In O O Ag In O O Ag In O O Ag In O O Ag In O O Ag In O O Ag In O O Ag In O O Ag In O O Ag In O O Ag In O", "substrate_atoms": 80, "positions_from_the_learned_potential_A": [[-0.28, 3.74, 7.23], [0.92, 5.48, 8.27], [-0.18, 1.08, 8.01], [1.03, 7.81, 8.02], [-1.1, 8.63, 8.07], [-0.38, 2.65, 8.38], [-1.25, 6.3, 8.46], [3.27, 5.42, 8.81], [0.81, 3.13, 9.44], [5.29, 2.62, 9.38], [4.55, 6.11, 9.53], [5.16, 0.14, 9.7], [2.8, 0.94, 9.83], [4.35, 7.7, 9.94], [3.1, 3.39, 10.22], [4.91, 5.21, 10.83], [1.33, 5.25, 10.86], [-0.47, 3.4, 11.59], [0.95, 7.77, 11.72], [6.35, 1.0, 11.75], [1.57, 0.08, 11.77], [1.12, 6.2, 12.14], [1.72, 2.57, 12.2], [4.19, 3.19, 12.46], [-0.13, 5.59, 13.0], [2.35, 6.22, 13.25], [2.91, 2.63, 13.31], [2.44, 8.69, 13.66], [-2.3, 7.8, 13.67], [3.11, 1.05, 13.71], [4.55, 5.37, 13.88], [2.68, 3.58, 14.58], [-0.83, 3.58, 14.62], [1.04, 5.37, 15.32], [6.62, 1.05, 15.48], [1.2, 7.8, 15.52], [-1.06, 8.69, 15.54], [-0.59, 2.63, 15.89], [-1.16, 6.22, 15.94], [3.38, 5.59, 16.19], [0.67, 3.2, 16.75], [5.21, 2.58, 17.0], [4.64, 6.17, 17.06], [5.11, 0.1, 17.41], [2.85, 0.99, 17.42], [-2.57, 7.74, 17.47], [3.01, 3.42, 17.63], [4.88, 5.21, 18.33], [1.37, 5.21, 18.37], [-0.5, 3.42, 19.07], [0.94, 7.74, 19.23], [6.35, 0.99, 19.27], [1.61, 0.1, 19.29], [1.13, 6.17, 19.64], [1.7, 2.58, 19.69], [4.18, 3.2, 19.94], [-0.14, 5.61, 20.48], [2.34, 6.24, 20.74], [2.93, 2.61, 20.79], [2.49, 8.72, 21.23], [-2.25, 7.78, 21.2], [3.1, 1.06, 21.27], [4.54, 5.4, 21.29], [2.72, 3.62, 22.02], [-0.83, 3.4, 21.84], [0.98, 5.39, 22.71], [-0.2, 0.98, 22.97], [1.22, 7.87, 23.16], [-1.02, 8.63, 23.25], [-0.55, 2.58, 23.21], [-1.2, 6.05, 23.43], [3.27, 5.78, 23.52], [0.69, 3.33, 23.93], [5.15, 2.4, 24.14], [4.55, 6.07, 24.49], [5.25, 0.13, 25.06], [2.9, 1.07, 25.25], [-2.38, 7.59, 25.06], [3.02, 3.26, 24.51], [4.52, 4.9, 25.6], [4.34, 6.33, 50.37], [-0.98, 5.41, 49.57], [2.7, 5.31, 49.63], [2.13, 7.36, 49.04], [3.1, 5.14, 47.52], [4.79, 4.2, 46.81], [2.63, 7.13, 46.89], [0.84, 6.18, 46.18], [3.22, 6.87, 44.77], [4.91, 5.92, 44.1], [1.4, 5.92, 44.11], [0.93, 7.91, 43.45], [1.84, 5.77, 41.97], [3.53, 4.82, 41.3], [1.37, 7.75, 41.31], [5.22, 3.87, 40.65], [1.82, 7.59, 39.17], [3.5, 6.65, 38.51], [5.66, 3.72, 38.51], [-1.82, 5.7, 37.85], [0.44, 6.49, 36.37], [2.13, 5.55, 35.71], [-1.38, 5.55, 35.72], [3.82, 4.6, 35.06], [-0.93, 5.39, 33.58], [2.1, 7.38, 32.91], [4.26, 4.44, 32.92], [3.79, 6.43, 32.26], [4.84, 4.16, 30.84], [0.9, 6.13, 30.26], [4.41, 6.16, 30.16], [2.59, 5.22, 29.46], [-1.94, 5.9, 28.1], [-0.19, 4.83, 27.35], [3.21, 5.01, 27.39], [2.63, 7.0, 26.74], [2.99, 3.4, 50.37], [4.68, 2.48, 49.57], [1.35, 2.38, 49.63], [0.78, 4.43, 49.04], [1.75, 2.21, 47.52], [3.44, 1.27, 46.81], [1.28, 4.2, 46.89], [-0.51, 3.25, 46.18], [1.87, 3.94, 44.77], [3.56, 2.99, 44.1], [0.05, 2.99, 44.11], [-0.42, 4.98, 43.45], [0.49, 2.83, 41.97], [2.18, 1.89, 41.3], [0.02, 4.82, 41.31], [3.87, 0.94, 40.65], [0.47, 4.66, 39.17], [2.15, 3.72, 38.51], [4.31, 0.79, 38.51], [3.84, 2.77, 37.85], [-0.91, 3.56, 36.37], [0.78, 2.62, 35.71], [4.28, 2.61, 35.72], [2.47, 1.67, 35.06], [4.73, 2.46, 33.58], [0.75, 4.45, 32.91], [2.91, 1.51, 32.92], [2.44, 3.5, 32.26], [3.45, 1.25, 30.84], [-0.44, 3.26, 30.17], [3.02, 3.22, 30.12], [1.21, 2.3, 29.36], [3.63, 2.95, 28.04], [5.49, 2.05, 27.73], [1.84, 1.92, 27.23], [1.62, 3.94, 26.49], [1.64, 0.47, 50.37], [0.37, 8.34, 49.57], [4.05, 8.24, 49.63], [6.45, 1.5, 49.04], [-2.56, 8.07, 47.52], [-0.87, 7.13, 46.81], [-0.07, 1.27, 46.89], [5.16, 0.31, 46.18], [0.52, 1.01, 44.77], [2.21, 0.06, 44.1], [5.71, 0.06, 44.11], [5.24, 2.04, 43.45], [3.19, 8.7, 41.97], [-2.13, 7.75, 41.3], [5.69, 1.89, 41.31], [-0.44, 6.8, 40.65], [6.13, 1.73, 39.17], [0.8, 0.79, 38.51], [-0.0, 6.65, 38.51], [-0.47, 8.63, 37.85], [4.75, 0.63, 36.37], [3.48, 8.48, 35.71], [-0.03, 8.48, 35.72], [-1.85, 7.53, 35.06], [0.42, 8.32, 33.58], [6.41, 1.51, 32.91], [-1.4, 7.37, 32.92], [1.09, 0.56, 32.26], [-0.82, 7.13, 30.85], [5.17, 0.28, 30.22], [1.62, 0.33, 30.15], [3.89, 8.13, 29.46], [2.22, 0.01, 28.09], [1.0, 7.71, 27.82], [-2.49, 7.85, 27.35], [-0.04, 1.02, 26.64]], "relaxed_positions_A": [[-0.28, 3.74, 7.23], [0.92, 5.48, 8.27], [-0.18, 1.08, 8.01], [1.03, 7.81, 8.02], [-1.1, 8.63, 8.07], [-0.38, 2.65, 8.38], [-1.25, 6.3, 8.46], [3.27, 5.42, 8.81], [0.81, 3.13, 9.44], [5.29, 2.62, 9.38], [4.55, 6.11, 9.53], [5.16, 0.14, 9.7], [2.8, 0.94, 9.83], [4.35, 7.7, 9.94], [3.1, 3.39, 10.22], [4.91, 5.21, 10.83], [1.33, 5.25, 10.86], [-0.47, 3.4, 11.59], [0.95, 7.77, 11.72], [6.35, 1.0, 11.75], [1.57, 0.08, 11.77], [1.12, 6.2, 12.14], [1.72, 2.57, 12.2], [4.19, 3.19, 12.46], [-0.13, 5.59, 13.0], [2.35, 6.22, 13.25], [2.91, 2.63, 13.31], [2.44, 8.69, 13.66], [-2.3, 7.8, 13.67], [3.11, 1.05, 13.71], [4.55, 5.37, 13.88], [2.68, 3.58, 14.58], [-0.83, 3.58, 14.62], [1.04, 5.37, 15.32], [6.62, 1.05, 15.48], [1.2, 7.8, 15.52], [-1.06, 8.69, 15.54], [-0.59, 2.63, 15.89], [-1.16, 6.22, 15.94], [3.38, 5.59, 16.19], [0.67, 3.2, 16.75], [5.21, 2.58, 17.0], [4.64, 6.17, 17.06], [5.11, 0.1, 17.41], [2.85, 0.99, 17.42], [-2.57, 7.74, 17.47], [3.01, 3.42, 17.63], [4.88, 5.21, 18.33], [1.37, 5.21, 18.37], [-0.5, 3.42, 19.07], [0.94, 7.74, 19.23], [6.35, 0.99, 19.27], [1.61, 0.1, 19.29], [1.13, 6.17, 19.64], [1.7, 2.58, 19.69], [4.18, 3.2, 19.94], [-0.14, 5.61, 20.49], [2.34, 6.25, 20.75], [2.93, 2.61, 20.79], [2.48, 8.73, 21.22], [-2.26, 7.79, 21.21], [3.1, 1.06, 21.29], [4.53, 5.4, 21.29], [2.73, 3.62, 22.03], [-0.83, 3.41, 21.86], [0.97, 5.38, 22.7], [-0.21, 0.98, 22.98], [1.21, 7.87, 23.18], [-1.04, 8.62, 23.24], [-0.55, 2.58, 23.22], [-1.21, 6.06, 23.44], [3.26, 5.77, 23.54], [0.69, 3.32, 23.95], [5.15, 2.39, 24.16], [4.54, 6.07, 24.5], [5.25, 0.12, 25.04], [2.89, 1.07, 25.28], [-2.4, 7.59, 25.09], [3.03, 3.26, 24.51], [4.51, 4.9, 25.61], [4.35, 6.31, 50.39], [-0.98, 5.39, 49.58], [2.71, 5.29, 49.64], [2.14, 7.34, 49.05], [3.11, 5.12, 47.53], [4.8, 4.18, 46.82], [2.64, 7.11, 46.91], [0.85, 6.16, 46.2], [3.23, 6.85, 44.78], [4.92, 5.91, 44.11], [1.41, 5.9, 44.12], [0.94, 7.89, 43.46], [1.85, 5.75, 41.98], [3.54, 4.8, 41.32], [1.38, 7.73, 41.32], [5.23, 3.85, 40.66], [1.83, 7.58, 39.18], [3.51, 6.63, 38.52], [5.67, 3.7, 38.52], [-1.81, 5.68, 37.86], [0.45, 6.47, 36.38], [2.14, 5.53, 35.72], [-1.37, 5.53, 35.73], [3.82, 4.58, 35.07], [-0.93, 5.37, 33.59], [2.11, 7.36, 32.92], [4.27, 4.42, 32.93], [3.8, 6.41, 32.27], [4.84, 4.15, 30.85], [0.89, 6.12, 30.24], [4.41, 6.15, 30.17], [2.59, 5.21, 29.48], [-1.95, 5.9, 28.11], [-0.21, 4.82, 27.34], [3.21, 5.0, 27.4], [2.6, 6.99, 26.77], [3.0, 3.38, 50.39], [4.69, 2.46, 49.58], [1.36, 2.36, 49.64], [0.79, 4.41, 49.05], [1.76, 2.19, 47.53], [3.45, 1.25, 46.82], [1.29, 4.18, 46.91], [-0.5, 3.23, 46.2], [1.88, 3.92, 44.78], [3.57, 2.97, 44.11], [0.06, 2.97, 44.12], [-0.41, 4.96, 43.46], [0.5, 2.82, 41.98], [2.19, 1.87, 41.32], [0.03, 4.8, 41.32], [3.88, 0.92, 40.66], [0.48, 4.64, 39.18], [2.16, 3.7, 38.52], [4.32, 0.77, 38.52], [3.85, 2.75, 37.86], [-0.9, 3.54, 36.38], [0.79, 2.6, 35.72], [4.29, 2.6, 35.73], [2.48, 1.65, 35.07], [4.74, 2.44, 33.59], [0.76, 4.43, 32.92], [2.92, 1.49, 32.93], [2.45, 3.48, 32.27], [3.45, 1.23, 30.85], [-0.44, 3.24, 30.15], [3.02, 3.21, 30.13], [1.22, 2.28, 29.37], [3.64, 2.94, 28.06], [5.47, 2.06, 27.7], [1.85, 1.9, 27.22], [1.61, 3.93, 26.52], [1.65, 0.45, 50.39], [0.37, 8.32, 49.58], [4.06, 8.23, 49.64], [6.45, 1.48, 49.05], [-2.55, 8.05, 47.53], [-0.86, 7.11, 46.82], [-0.06, 1.25, 46.91], [5.16, 0.3, 46.2], [0.53, 0.99, 44.78], [2.22, 0.04, 44.11], [5.72, 0.04, 44.12], [5.25, 2.03, 43.46], [3.2, 8.68, 41.98], [-2.12, 7.73, 41.32], [5.7, 1.87, 41.32], [-0.43, 6.79, 40.66], [6.14, 1.71, 39.18], [0.81, 0.77, 38.52], [0.01, 6.63, 38.52], [-0.46, 8.61, 37.86], [4.76, 0.61, 36.38], [3.49, 8.46, 35.72], [-0.02, 8.46, 35.73], [-1.84, 7.51, 35.07], [0.42, 8.3, 33.59], [6.42, 1.5, 32.92], [-1.39, 7.36, 32.93], [1.1, 0.55, 32.27], [-0.82, 7.12, 30.86], [5.16, 0.27, 30.21], [1.62, 0.32, 30.16], [3.89, 8.12, 29.48], [2.21, -0.01, 28.11], [0.96, 7.69, 27.78], [-2.52, 7.84, 27.36], [-0.05, 1.02, 26.67]], "largest_force_eV_per_A": 0.054}, "run_times": ["structure search with the learned potential PET-MAD and D3 (188 atoms): 432 s on 16 vCPUs (AMD EPYC).", "r²SCAN+rVV10 potentials and edges of a bulk crystal in our DFT code, 2 runs (4 to 32 atoms): 7 to 19 s each on 16 vCPUs (Intel Xeon).", "HSE06 band edges of a bulk crystal in our DFT code (32 atoms): 12 s on 60 vCPUs (AMD EPYC).", "HSE06 band edges of a bulk crystal in our DFT code (4 atoms): 6 s on 16 vCPUs (AMD EPYC).", "r²SCAN+rVV10 relaxation of a slab in our DFT code, 3 runs (80 to 188 atoms): 71 to 905 s each on 16 vCPUs (AMD EPYC, Intel Xeon).", "r²SCAN+rVV10 single point of a slab in our DFT code (188 atoms): 235 s on 60 vCPUs (Intel Xeon).", "r²SCAN+rVV10 single point of a slab in our DFT code, 2 runs (80 to 108 atoms): 65 to 127 s each on 16 vCPUs (AMD EPYC, Intel Xeon)."]}